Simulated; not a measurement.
{"reaction": "MoOCl4 + SiCl(OSiH3)3 → Mo(OSi(OSiH3)3)Cl5", "site": "SiCl(OSiH3)3 stands for a chloride. The surface is silica.", "what": "Addition across Mo=O. It breaks Si–Cl, and makes Mo–Cl and Si–O.", "about": "In area-selective deposition, unwanted growth often starts at a few sites or flaws of the surface that should stay bare. This is one first reaction at such a site, of a precursor, a fragment of one, an inhibitor, a co-reactant or a by-product. The second reactant is a small molecule that stands for one site of a surface, and its other groups only cap the bonds that would go on into the solid. It's free in the gas, so it lacks the solid's stiffness, crowding and neighbouring sites, and a cap that bends round and binds can set a value or a trend. Each molecule is taken as a monomer, though some dimerise, as many of Al's do. The entropies and rates are those of two free molecules, so they don't give a chance of sticking to a surface. The reaction was listed by rule, so the same pair may react faster in another way, and its molecules may never have been made. A complex may be held by a cap, and needn't be the lowest. Formulas show which atoms were joined at the start, and no multiple bonds.", "method": {"program": "PySCF 2.15.1, in Gaussian basis sets with density fitting. Elements beyond Kr have scalar-relativistic core potentials, and lighter ones no relativity.", "search": "The learned potential OrbMol-v2 searched each molecule's shapes, conformers and spins. It sought the path from random guesses with the bonds half made, and by drawing the free molecules together, and followed each saddle down on both sides. Isomers of one complex are taken to interconvert freely.", "structures": "The lowest few forms of each molecule and the lowest path's saddles were relaxed in ωB97X-D3(BJ), in def2-TZVP with def2-SVP on C and H. So were that path's intermediates, and the reactants' complex and the deepest one where the potential binds them by over 34 kJ/mol, in one whole spin. That functional also gave the harmonic vibrations (by finite differences), the dipoles, the Mayer bond orders and the Hirshfeld charges, whose free atoms are spherical, spin-restricted Hartree–Fock ones.", "energies": "Single points on those structures in def2-TZVPD, with no counterpoise correction. ωB97M-V is the main method, and each molecule has the spin that is lowest in it. Open shells are unrestricted, and so is a singlet saddle, pair's complex or molecule with a partly filled d shell, where ωB97X-D3(BJ) finds that lower. Those states were tested for stability only in that functional, from which the others start. The d⁰ molecules of Cr, Ru and Os were tested too, unless a doubt says otherwise, but are taken as open shells only where all four functionals prefer that by 8 kJ/mol or more, since exact exchange favours it. Other singlet molecules are restricted and untested. r²SCAN has no exact exchange, and usually puts barriers too low. Spin–orbit coupling is left out, but for the levels of free O, OH and halogen atoms, which are from separate first-order PBE0 runs in our DFT code.", "thermal_terms": "Ideal gases at 1 bar, of rigid rotors with unscaled harmonic vibrations, each in one conformer. The entropy of modes under about 100 cm⁻¹ is damped by Grimme's formula. All the methods share these terms.", "rates": "Transition-state theory from the free reactants over each saddle, with Eckart's tunnelling. That is in series with their meeting, as hard spheres 5 Å across, and with the products' parting, by detailed balance with such a meeting (or for a single product, with its falling apart at kT/h). They're forward rates, in the limit of high pressure, with any complex in a steady state. An error of 10 kJ/mol changes one eightfold at 300 °C. The shared entropies' error can be tenfold too, and isn't in the spread."}, "known_errors": ["Against measurements on small molecules, ωB97M-V missed three of our five marks. Its reaction enthalpies are off by 7 kJ/mol on average (8%) in 27 cases with no transition metal, which passed, and by 20 (24%) in 14 with one, which missed. Its 16 rates of abstraction are off threefold on average, which passed. Its 12 other rates are off twentyfold, and their changes between like cases by 106%, which missed. The worst are its only two of transition metals: Ti(NMe2)4 with NH3 is ten million times too slow, for no known reason, and Fe(CO)4 with H2, which changes spin, 20,000 times too fast. Its 20 activation energies are off by 7 kJ/mol (42%), which missed. In that order CCSD(T), which lacks that Ti case, is off by 6%, 16%, elevenfold, eightfold and 21%. Four more cases have no calculated rate. Nearly all the rates are of silanes and germanes, and none is of Mo, W, Ru, Rh or Ir, nor of an exchange between centres, a silylation, an addition to an oxo or a transfer of O.", "In 47 random cases with a rate, most of them small, a separate search from other random starts gave one over ten times higher in 1 (2%), by 300,000 times, and over ten times lower in 2.", "DFT refines only the potential's lowest saddle for a stage, unless that fails. ", "No site's model was checked against a measurement on a surface. So a small difference between two sites may be chance."], "molecules": {"MoOCl4": {"spin": "singlet", "charges_e": ["Mo +0.82"], "dipole_D": 0.01, "symmetry_number": 4}, "SiCl(OSiH3)3": {"spin": "singlet", "reacting_bonds": ["Si–Cl 2.06 Å, order 1.12"], "charges_e": ["Si +0.57"], "dipole_D": 0.12, "symmetry_number": 3}, "Mo(OSi(OSiH3)3)Cl5": {"spin": "singlet", "reacting_bonds": ["Mo–Cl 2.27 Å, order 1.20", "Si–O 1.69 Å, order 0.86"], "charges_e": ["Mo +0.80", "Si +0.62"], "dipole_D": 2.48, "symmetry_number": 1}}, "the_parted_bond_in_the_product": "Si–Cl 5.44 Å, order 0.00", "reaction_enthalpy_at_298_K_kJ_mol": {"ωB97M-V": 39.1, "PW6B95-D3(BJ)": 6.2, "PBE0-D3(BJ)": 16.6, "r²SCAN-D4": 7.1, "range": "32.9 kJ/mol, 191% of their mean size", "signs": "agree"}, "of_which_zero_point_kJ_mol": 5.6, "reaction_entropy_at_298_K_J_mol_K": -199.7, "ωB97M-V_reaction_free_energy_at_1_bar_kJ_mol": {"100 °C": 113.9, "200 °C": 134.0, "300 °C": 153.9, "400 °C": 173.7}, "paths": [{"whole_spin": "singlet", "tries": 176, "path": "The lowest found. A lower one may exist.", "stages": [{"saddle_between": "the reactants' complex and the product, by descents on the potential, whose saddle is like this one", "imaginary_mode_cm-1": "129i", "enthalpy_over_the_free_reactants_at_298_K_kJ_mol": {"ωB97M-V": 118.9, "PW6B95-D3(BJ)": 93.5, "PBE0-D3(BJ)": 103.4, "r²SCAN-D4": 97.7, "range": "25.4 kJ/mol, 25% of their mean size", "signs": "agree"}, "of_which_zero_point_kJ_mol": 4.9, "entropy_at_298_K_J_mol_K": -221.8, "parting": ["Si–Cl 2.42 Å, order 0.51"], "forming": ["Mo–Cl 2.51 Å, order 0.66", "Si–O 1.86 Å, order 0.63"], "charge_on_the_first_reactants_atoms_e": 0.06, "structure_Å": "Mo 0.00 0.00 0.00; Cl -0.20 1.16 1.95; Cl 1.98 -0.82 0.57; Cl 0.14 -0.84 -2.11; Cl 0.58 2.01 -0.94; O -1.14 -1.19 0.51; Si -3.59 0.65 2.95; H -5.03 0.50 3.28; H -3.37 1.92 2.23; H -2.79 0.62 4.20; O -3.13 -0.63 2.02; Si -3.01 -1.19 0.52; Cl -2.29 0.83 -0.60; O -4.42 -0.99 -0.28; Si -5.51 0.19 -0.64; H -5.46 1.25 0.40; H -6.85 -0.43 -0.66; H -5.20 0.78 -1.97; O -2.89 -2.81 0.41; Si -4.01 -3.92 -0.09; H -3.43 -5.26 0.18; H -4.28 -3.78 -1.54; H -5.28 -3.77 0.67"}]}], "rates": {"°C": [100, 200, 300, 400], "log10_rate_constant_cm3_per_molecule_and_s": {"ωB97M-V": [-34.6, -30.9, -28.4, -26.6], "PW6B95-D3(BJ)": [-31.1, -28.0, -26.0, -24.6], "PBE0-D3(BJ)": [-32.4, -29.1, -26.9, -25.4], "r²SCAN-D4": [-31.6, -28.5, -26.4, -24.9], "range": [3.5, 2.9, 2.4, 2.0]}, "ωB97M-V_log10_chance_per_collision": [-24.9, -21.2, -18.8, -17.0], "ωB97M-V_limited_at_300_°C_by": "a saddle", "ωB97M-V_tunnelling_factor_at_the_highest_saddle": [1.0, 1.0, 1.0, 1.0]}, "run_times": ["search over shapes, conformers and spins, with the learned potential OrbMol-v2, 3 runs (6 to 23 atoms): 31 to 213 s each on 4 vCPUs (AMD EPYC, Intel Xeon).", "ωB97X-D3(BJ) relaxations and vibrations, and single points in four functionals, in PySCF (6 atoms): 326 s on 8 vCPUs (AMD EPYC).", "ωB97X-D3(BJ) relaxations and vibrations, and single points in four functionals, in PySCF (17 atoms): 846 s on 16 vCPUs (AMD EPYC).", "ωB97X-D3(BJ) relaxations and vibrations, and single points in four functionals, in PySCF (23 atoms): 7,404 s on 32 vCPUs (AMD EPYC).", "search for a reaction's path, with the learned potential OrbMol-v2, 2 runs (23 atoms): 649 to 1,425 s each on 16 vCPUs (AMD EPYC, Intel Xeon).", "ωB97X-D3(BJ) saddle search and vibrations, and single points in four functionals, in PySCF (23 atoms): 4,531 s on 32 vCPUs (AMD EPYC)."]}